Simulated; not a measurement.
{"formula": "Sc7S", "space_group": "Cmcm", "property": "Bader charges", "method": {"name": "r²SCAN, with Bader's analysis of the density", "program": "our DFT code", "known_error": "In our tests on over 100 crystals, our DFT code's and VASP's mean charges of an element differed by 0.01 e in the median, and by about 0.3 e at most, in perchlorates, where our DFT code's match a calculation with all the electrons."}, "notes": ["A Bader charge is not an oxidation state: in a salt it's usually smaller, and in an alloy it also counts how the atoms share the space.", "Our own script averages the atoms' charges, and gives any maximum of the density on a bond between two like atoms of a non-metal or metalloid to those atoms.", "Electrons between the atoms, as in an electride, count as an atom's unless the density has a maximum there."], "caution": "Some of these results are doubtful; see the notes after them.", "structure": {"cell": {"a": 3.516, "b": 11.473, "c": 17.849}, "sites": [["Sc", "4c", 0, 0.0346, 0.25], ["Sc", "8f", 0, 0.1446, 0.0153], ["Sc", "8f", 0, 0.2522, 0.6558], ["Sc", "8f", 0, 0.476, 0.1101], ["S", "4c", 0, 0.3558, 0.25]], "relaxed_in": "r²SCAN", "starting_structure": "a guess, made by putting other elements into a known structure and scaling its cell"}, "values": {"mean_charges_e": {"Sc": null, "S": -1.81}, "mean_basin_volumes_Å3": {"Sc": 20.0, "S": 25.6}, "electrons_outside_the_atoms_per_formula_unit": null}, "ground_state": {"method": "r²SCAN", "program": "our DFT code", "energy_above_hull_meV_per_atom": 58, "magnetic_order": "ferromagnetic", "kind_of_order_is_decided_in_this_method": false}, "notes_on_the_results": {"notes": ["The density has maxima away from the nuclei, whose 1.79 electrons per formula unit belong to no atom.", "Some are so faint that a small change of the density could remove them. Sc has +0.51 e with them and about +0.26 without, so its charge is not settled.", "The basins leave out 8% of the cell, where the density is under 0.001 electrons per bohr³ or belongs to no atom.", "The remaining notes are on the crystal's structure and ground state.", "The magnetic order is undecided, since the lowest states are too close to rank with confidence. DFT often gives a metal weak moments that the real one lacks, so this one's may not be real.", "In its magnetic order, a distortion shifts atoms by up to 0.02 Å, which is averaged out in the structure that is given."]}, "run_times": {"this_property": ["Our DFT code, r²SCAN single point with Bader charges (16 atoms, 320 k-points, spin-polarised): 2.9 min on 16 vCPUs (AMD EPYC)."]}}